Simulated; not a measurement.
{"material": "F-43m BAs(110) on Pmc2₁ ScAlN₂(110) [wurtzite (10-10)]", "family": "junctions of semiconductors and insulators", "design": {"substrate": "ScAlN2", "film": "BAs", "fit": 1}, "method": "One abrupt interface between two stoichiometric slabs in vacuum, at 0 K, with the film strained to the substrate. Indices are on the axes of each space group's standard setting. Each crystal was relaxed beforehand in r²SCAN+rVV10 in VASP. The learned potential PET-MAD ranked its faces and endings, and with D3 chose the arrangement, and but for magnetic metals and some other magnets set the film's thinning and inner displacements and each slab's far face, which DFT holds as they are. r²SCAN+rVV10 in our DFT code (PAW, 480 eV, dipole correction) relaxed up to 6 Å on each side of the interface, and the same atoms of each slab alone, for up to three pairs of endings. The values are those of the pair with the highest work of separation less the cost of its two cuts, which is the potential's less what the bare slabs gain in DFT. Band edges are those of the unstrained bulk crystals in HSE06, plus any spin–orbit shift from r²SCAN in VASP, lined up by the atoms' potentials in each slab's middle, and followed to the interface along any field there.", "check_against_measurements": {"summary": "The valence offsets were compared with published measurements on 103 pairs, whatever face was measured, and the conduction offsets on 40, many of them derived from measured gaps. They were 0.91 and 0.93 eV off (root mean square). Half of the valence offsets were within 0.38 eV, but 19 missed by over 1 eV, and the worst by 3.9 eV. Sorted afterwards, those with a face that is said to be made neutral by a partly filled plane, or with a warning of a field, did no better than predicting no change, and those with a gap of over 6 eV were about 1.2 eV off. The work and the dipole are unchecked. About a fifth of the library was added after this comparison: most of its magnets, ordered alloys and semimetals, every crystal of over 24 atoms, and those with Pr, Nd or a noble gas.", "properties": {"valence offset": {"bar": "missed, with a mean error in a change of 0.92 eV, against a bar of 0.35 and 1.76 for predicting no change", "least_change_taken_as_resolved": "0.95 eV"}, "conduction offset": {"bar": "missed, with a mean error in a change of 0.70 eV, against a bar of 0.35 and 1.42 for predicting no change", "least_change_taken_as_resolved": "0.95 eV"}}}, "known_limit": "Our DFT code often warns that a k-mesh, which is shifted off Γ, lacks the crystal's symmetry. For 107 bulk crystals with that warning, the HSE06 gaps were within 0.1 eV of VASP's. Its effect on the slabs is untested.", "warnings": ["ScAlN₂ is a small ordered cell, which stands for a crystal whose mixed atoms are usually disordered. Its gap and band edges may differ from a random one's by a few tenths of an eV.", "Nothing tests how far the two crystals would react in time, or whether this interface could be grown. Other faces, endings or oxygen contents can give very different values."], "substrate": {"formula": "ScAlN2", "space_group": "Pmc2_1", "lattice_lengths_A": [3.322, 5.916, 4.934], "face": "(110)", "cells_in_the_ending": 1, "outer_planes_before_relaxing": "ScAlN₂, ScAlN₂ at 1.0 Å, ScAlN₂ at 3.0 Å", "on_the_relaxed_bare_face": "each element's outermost atom lies at a depth of 0.0 Å for Sc, 0.1 Å for N and 0.5 Å for Al", "hse06_gap_eV": 4.21, "r2scan_rvv10_gap_without_spin_orbit_coupling_eV": 3.37, "spin_orbit_coupling_included": false, "bare_ionisation_energy_eV": 5.17, "bare_electron_affinity_eV": 0.96}, "film": {"formula": "BAs", "space_group": "F-43m", "lattice_lengths_A": [4.78, 4.78, 4.78], "face": "(110)", "cells_in_the_ending": 1, "outer_planes_before_relaxing": "BAs, BAs at 1.7 Å", "on_the_relaxed_bare_face": "each element's outermost atom lies at a depth of 0.0 Å for As and 0.5 Å for B", "note": "The lattice lengths are the unstrained crystal's, and the bare levels the strained film's.", "hse06_gap_eV": 1.75, "r2scan_rvv10_gap_without_spin_orbit_coupling_eV": 1.34, "spin_orbit_coupling_included": true, "bare_ionisation_energy_eV": 5.58, "bare_electron_affinity_eV": 3.82}, "fit": "2 cells of BAs(110) on 1 of ScAlN₂(110), with [001] along [001], in 33.5 Å² and 112 atoms; the film is strained by +3.2% and +0.4% in the plane and −0.5% along its normal", "values": {"valence_offset_eV": 2.56, "conduction_offset_eV": 0.11, "work_of_separation_J_per_m2": 2.46, "shortest_distance_across_A": 1.54, "interface_dipole_eV": 2.96, "alignment": "between types I and II, as the two conduction edges are nearly level"}, "standard_errors": {}, "definitions": {"valence_offset_eV": "The film's valence edge less the substrate's.", "conduction_offset_eV": "The film's conduction edge less the substrate's.", "work_of_separation_J_per_m2": "The energy to part the interface into two relaxed slabs, with the film still strained.", "shortest_distance_across_A": "The shortest distance between an atom of the substrate and one of the film.", "interface_dipole_eV": "How far joining raises the film's levels against the substrate's, from where a common vacuum level puts them."}, "search": ["the learned potential PET-MAD, with D3's dispersion, relaxed 32 placings, and has a work of separation of 2.57 J/m² for this one", "ScAlN₂ ends, before relaxing and in one cell of its face, in ScAlN₂, ScAlN₂ at 1.0 Å, ScAlN₂ at 3.0 Å", "BAs ends, before relaxing and in one cell of its face, in BAs, BAs at 1.7 Å", "ScAlN₂'s indices are on its ordered cell's axes, and its (110) is the (10-10) face of its parent wurtzite"], "other_endings": [], "bonding": "shortest distance across 1.54 Å (B–N, the film's atom first); contacts within 1.17 times their covalent radii and 0.7 Å of both atoms' shortest: B–N 6.0 per nm² at 1.54 Å, As–Al 3.0 per nm² at 2.66 Å, As–Sc 9.0 per nm² at 2.67–3.04 Å", "structure": {"cell_A": [[4.934, 0.0, 0.0], [0.0, 6.784, 0.0], [0.0, 0.0, 56.0]], "symbols": "N Sc Al N N Al Sc N N Sc Al N N Al Sc N N Sc Al N N Al Sc N N Sc Al N N Al Sc N N Sc Al N N Al Sc N N Sc Al N N Al Sc N N Sc Al N N Al Sc N B As B As B As B As B As B As B As B As B As B As B As B As B As B As B As B As B As B As B As B As B As B As B As B As B As B As B As B As", "substrate_atoms": 56, "positions_from_the_learned_potential_A": [[4.5, 4.73, 7.12], [2.52, 4.68, 6.96], [2.67, 1.22, 7.44], [4.4, 1.12, 7.08], [1.93, 6.41, 7.89], [0.04, 6.36, 7.93], [4.92, 2.88, 7.95], [2.16, 2.9, 8.06], [4.61, 6.38, 9.89], [2.46, 6.29, 9.92], [2.57, 2.87, 9.97], [4.44, 2.75, 9.98], [1.97, 1.3, 10.78], [0.08, 1.21, 10.85], [4.92, 4.52, 10.9], [2.16, 4.48, 10.94], [4.63, 1.23, 12.76], [2.46, 1.18, 12.78], [2.56, 4.5, 12.83], [4.44, 4.39, 12.88], [1.97, 2.95, 13.69], [0.09, 2.85, 13.75], [4.93, 6.16, 13.8], [2.16, 6.12, 13.82], [4.63, 2.85, 15.65], [2.46, 2.81, 15.68], [2.56, 6.12, 15.72], [4.44, 6.02, 15.78], [1.97, 4.58, 16.59], [0.09, 4.47, 16.65], [4.93, 1.0, 16.69], [2.16, 0.96, 16.72], [4.63, 4.48, 18.55], [2.46, 4.44, 18.57], [2.56, 0.96, 18.62], [4.44, 0.86, 18.68], [1.97, 6.2, 19.49], [0.09, 6.1, 19.54], [4.93, 2.63, 19.59], [2.16, 2.59, 19.61], [4.62, 6.12, 21.43], [2.46, 6.08, 21.47], [2.55, 2.59, 21.51], [4.43, 2.51, 21.57], [1.98, 1.06, 22.43], [0.09, 0.95, 22.39], [4.92, 4.28, 22.44], [2.13, 4.21, 22.55], [4.62, 0.96, 24.24], [2.46, 0.97, 24.42], [2.52, 4.23, 24.42], [4.4, 4.14, 24.41], [1.9, 2.75, 25.54], [0.03, 2.56, 25.28], [4.9, 5.93, 25.43], [2.12, 5.86, 25.44], [0.39, 0.96, 48.53], [1.4, 6.05, 49.04], [2.6, 6.04, 47.26], [3.79, 0.96, 47.26], [0.14, 0.95, 45.57], [1.37, 6.04, 45.58], [2.6, 6.04, 43.9], [3.83, 0.96, 43.9], [0.13, 0.96, 42.22], [1.36, 6.04, 42.22], [2.6, 6.04, 40.54], [3.83, 0.96, 40.54], [0.13, 0.96, 38.86], [1.36, 6.04, 38.86], [2.6, 6.04, 37.18], [3.83, 0.96, 37.18], [0.13, 0.96, 35.5], [1.36, 6.04, 35.5], [2.6, 6.04, 33.82], [3.83, 0.96, 33.81], [0.13, 0.96, 32.13], [1.36, 6.04, 32.13], [2.6, 6.05, 30.42], [3.83, 0.95, 30.48], [0.12, 0.97, 28.82], [1.36, 6.05, 28.71], [2.63, 5.96, 26.88], [3.83, 1.02, 27.19], [0.39, 4.35, 48.53], [1.4, 2.65, 49.04], [2.6, 2.65, 47.26], [3.79, 4.35, 47.26], [0.14, 4.35, 45.57], [1.37, 2.65, 45.58], [2.6, 2.65, 43.9], [3.83, 4.35, 43.9], [0.13, 4.35, 42.22], [1.36, 2.65, 42.22], [2.6, 2.65, 40.54], [3.83, 4.35, 40.54], [0.13, 4.35, 38.86], [1.36, 2.65, 38.86], [2.6, 2.65, 37.18], [3.83, 4.35, 37.18], [0.13, 4.35, 35.5], [1.36, 2.65, 35.5], [2.6, 2.65, 33.82], [3.83, 4.35, 33.81], [0.13, 4.35, 32.13], [1.36, 2.65, 32.13], [2.61, 2.65, 30.43], [3.83, 4.35, 30.5], [0.14, 4.34, 28.88], [1.34, 2.66, 28.76], [2.5, 2.7, 26.94], [3.86, 4.29, 27.29]], "relaxed_positions_A": [[4.5, 4.73, 7.12], [2.52, 4.68, 6.96], [2.67, 1.22, 7.44], [4.4, 1.12, 7.08], [1.93, 6.41, 7.89], [0.04, 6.36, 7.93], [4.92, 2.88, 7.95], [2.16, 2.9, 8.06], [4.61, 6.38, 9.89], [2.46, 6.29, 9.92], [2.57, 2.87, 9.97], [4.44, 2.75, 9.98], [1.97, 1.3, 10.78], [0.08, 1.21, 10.85], [4.92, 4.52, 10.9], [2.16, 4.48, 10.94], [4.63, 1.23, 12.76], [2.46, 1.18, 12.78], [2.56, 4.5, 12.83], [4.44, 4.39, 12.88], [1.97, 2.95, 13.69], [0.09, 2.85, 13.75], [4.93, 6.16, 13.8], [2.16, 6.12, 13.82], [4.63, 2.85, 15.65], [2.46, 2.81, 15.68], [2.56, 6.12, 15.72], [4.44, 6.02, 15.78], [1.97, 4.58, 16.59], [0.09, 4.47, 16.65], [4.93, 1.0, 16.69], [2.16, 0.96, 16.72], [4.63, 4.48, 18.55], [2.46, 4.44, 18.57], [2.56, 0.96, 18.62], [4.44, 0.86, 18.68], [1.97, 6.2, 19.49], [0.09, 6.1, 19.54], [4.93, 2.63, 19.59], [2.16, 2.59, 19.61], [4.62, 6.1, 21.42], [2.46, 6.07, 21.48], [2.56, 2.58, 21.52], [4.44, 2.49, 21.56], [1.99, 1.04, 22.44], [0.1, 0.93, 22.4], [4.92, 4.26, 22.45], [2.14, 4.2, 22.54], [4.63, 0.92, 24.23], [2.47, 0.95, 24.46], [2.53, 4.21, 24.44], [4.41, 4.12, 24.4], [1.9, 2.74, 25.54], [0.03, 2.53, 25.28], [4.9, 5.89, 25.43], [2.11, 5.84, 25.43], [0.36, 0.98, 48.56], [1.37, 6.07, 49.07], [2.57, 6.07, 47.29], [3.75, 0.98, 47.29], [0.11, 0.98, 45.6], [1.34, 6.07, 45.61], [2.57, 6.07, 43.93], [3.8, 0.98, 43.93], [0.1, 0.98, 42.25], [1.33, 6.07, 42.25], [2.57, 6.07, 40.57], [3.8, 0.98, 40.57], [0.1, 0.98, 38.89], [1.33, 6.07, 38.89], [2.57, 6.07, 37.21], [3.8, 0.98, 37.21], [0.1, 0.98, 35.53], [1.33, 6.07, 35.53], [2.57, 6.07, 33.85], [3.8, 0.98, 33.84], [0.1, 0.98, 32.16], [1.33, 6.07, 32.16], [2.57, 6.07, 30.45], [3.8, 0.97, 30.5], [0.09, 0.99, 28.85], [1.32, 6.07, 28.73], [2.59, 5.97, 26.88], [3.82, 1.06, 27.18], [0.36, 4.37, 48.56], [1.37, 2.68, 49.07], [2.57, 2.67, 47.29], [3.75, 4.37, 47.29], [0.11, 4.37, 45.6], [1.34, 2.68, 45.61], [2.57, 2.67, 43.93], [3.8, 4.37, 43.93], [0.1, 4.37, 42.25], [1.33, 2.68, 42.25], [2.57, 2.67, 40.57], [3.8, 4.37, 40.57], [0.1, 4.37, 38.89], [1.33, 2.68, 38.89], [2.57, 2.67, 37.21], [3.8, 4.37, 37.21], [0.1, 4.37, 35.53], [1.33, 2.68, 35.53], [2.57, 2.67, 33.85], [3.8, 4.37, 33.84], [0.1, 4.37, 32.16], [1.33, 2.68, 32.16], [2.57, 2.67, 30.46], [3.79, 4.38, 30.53], [0.1, 4.37, 28.91], [1.31, 2.68, 28.77], [2.47, 2.72, 26.96], [3.82, 4.31, 27.3]], "largest_force_eV_per_A": 0.079}, "run_times": ["structure search with the learned potential PET-MAD and D3 (112 atoms): 212 s on 16 vCPUs (Intel Xeon).", "r²SCAN+rVV10 potentials and edges of a bulk crystal in our DFT code, 2 runs (2 to 8 atoms): 4 s each on 16 vCPUs (AMD EPYC).", "HSE06 band edges of a bulk crystal in our DFT code, 2 runs (2 to 8 atoms): 5 to 8 s each on 16 vCPUs (AMD EPYC, Intel Xeon).", "r²SCAN+rVV10 relaxation of a slab in our DFT code, 3 runs (56 to 112 atoms): 53 to 463 s each on 16 vCPUs (AMD EPYC, Intel Xeon).", "r²SCAN+rVV10 single point of a slab in our DFT code, 3 runs (56 to 112 atoms): 21 to 111 s each on 16 vCPUs (AMD EPYC, Intel Xeon)."]}